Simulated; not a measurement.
{"formula": "La3YCo8P8", "space_group": "P4/mmm", "property": "altermagnetism and spin splitting", "method": {"name": "r²SCAN", "program": "dft", "known_error": "Its classing of a given order agreed with a second analysis for all 137 antiferromagnets in our tests, so it is as sure as the calculated order and structure."}, "notes": ["The remaining notes are on the crystal's structure and ground state.", "r²SCAN can give a metal moments that are too large, or that the real one lacks, and can choose the wrong order."], "caution": "The crystal's structure or ground state is in some doubt; see the notes after the results.", "values": {"is_altermagnet": false, "largest_spin_moment_within_a_sphere_μB": 0.82, "best_other_order_less_best_altermagnet_meV_per_magnetic_atom": -65}, "structure": {"cell": {"a": 3.827, "c": 21.013}, "sites": [["La", "1a", 0, 0, 0], ["La", "2h", 0.5, 0.5, 0.2597], ["Y", "1b", 0, 0, 0.5], ["Co", "4i", 0, 0.5, 0.1297], ["Co", "4i", 0, 0.5, 0.3891], ["P", "2g", 0, 0, 0.1817], ["P", "2g", 0, 0, 0.3358], ["P", "2h", 0.5, 0.5, 0.0775], ["P", "2h", 0.5, 0.5, 0.4416]], "relaxed_in": "r²SCAN", "starting_structure": "a guess, made by putting other elements into another crystal's structure, and relaxing or resizing it with learned potentials"}, "ground_state": {"method": "r²SCAN", "program": "dft", "energy_above_hull_meV_per_atom": 0, "magnetic_order": "antiferromagnetic", "kind_of_order_is_decided_in_this_method": false}, "notes_on_the_results": {"notes": ["In the calculated order, spins are parallel out to 5.41 Å, and opposed in all of the Co1–Co1 pairs at 5.45 Å and in none of the Co1–Co2 pairs at 5.45 Å. An element's sites are numbered as they come in the structure. The real crystal's pattern can be another.", "It isn't an altermagnet, since a translation takes one spin's atoms to the other's, which makes the two spins' bands the same at every k-point. Of the orders that were searched, the best altermagnet lies 65 meV per Co higher. That compares the best order of each sort on the structure and k-points of the search's rougher runs, and so leaves out what each gains by relaxing.", "The remaining notes are on the crystal's structure and ground state.", "The magnetic order is undecided, since the lowest states are too close to rank with confidence."]}}